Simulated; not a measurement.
{"formula": "Cu5Sb2", "space_group": "Ibam", "property": "plasma frequency and Fermi velocity", "method": {"name": "r²SCAN", "program": "The DFT code and BoltzTraP2 26.3.1", "known_error": "In our tests on 28 metals, its plasma frequencies missed the measured ones by 13% in the median and were mostly too high, most of all in the magnets Fe and FeSn, at 1.7 and 2.6 times the measured."}, "notes": ["BoltzTraP2 interpolated the bands from 8303 irreducible k-points. The sums over the Fermi surface are at 300 K, without spin–orbit coupling. The plasma frequency is Drude's, unscreened. All electrons are taken to have one mean free path λ, which isn't calculated. Correlations that make electrons heavier are left out."], "values": {"plasma_frequency_eV": 5.0, "rms_fermi_velocity_1e5_m_per_s": 6.97, "resistivity_times_mean_free_path_1e-16_ohm_m2": 14.5, "lowest_plasma_frequency_eV": 4.85, "highest_plasma_frequency_eV": 5.28, "resistivity_times_mean_free_path_along_best_axis_1e-16_ohm_m2": 13.1, "resistivity_times_mean_free_path_along_worst_axis_1e-16_ohm_m2": 15.8}, "structure": {"cell": {"a": 6.376, "b": 11.618, "c": 5.766}, "sites": [["Cu", "4a", 0, 0, 0.25], ["Cu", "8g", 0, 0.227, 0.25], ["Cu", "8j", 0.2246, 0.3738, 0], ["Sb", "8j", 0.2071, 0.6116, 0]], "relaxed_in": "r²SCAN", "starting_structure": "a guess, made by putting other elements into another crystal's structure, and relaxing or resizing it with learned potentials"}, "ground_state": {"method": "r²SCAN", "program": "dft", "energy_above_hull_meV_per_atom": 94, "magnetic_order": "none"}, "notes_on_the_results": {"notes": ["The plasma frequency is 5.28 eV along a, 4.86 along b and 4.85 along c, with a root mean square of 5.00. On their own k-mesh, these sums have 0.30 states per eV and atom at the Fermi level.", "The resistivity times λ is 13.1 × 10⁻¹⁶ Ω m² along a, 15.0 along b and 15.8 along c, with a harmonic mean of 14.5."]}, "run_times": {"this_property": ["r²SCAN single point with band energies, 27 runs (14 atoms, 240 k-points): from 10 s (bands at 66 k-points) to 2.2 min (bands at 692 k-points) on 16 vCPUs, summing to 31 min.", "BoltzTraP2, band interpolation and Boltzmann transport, 5 runs (14 atoms, 6 bands): from 9 s (66 irreducible k-points) to 60 s (2,921 irreducible k-points) on 4 vCPUs (AMD EPYC), summing to 1.7 min.", "BoltzTraP2, band interpolation and Boltzmann transport (14 atoms, 6 bands, 8,303 irreducible k-points): 3.5 min on 32 vCPUs (AMD EPYC).", "Together these used 10 vCPU-hours."]}}